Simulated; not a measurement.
{"material": "Pbcn MgNb₂O₆(100) on P6₃/mmc MoSe₂(0001)", "family": "junctions of semiconductors and insulators", "design": {"substrate": "MoSe2", "film": "MgNb2O6", "fit": 1}, "method": "One abrupt interface between two stoichiometric slabs in vacuum, at 0 K, with the film strained to the substrate. Indices are on the axes of each space group's standard setting. Each crystal was relaxed beforehand in r²SCAN+rVV10 in VASP. The learned potential PET-MAD ranked its faces and endings, and with D3 chose the arrangement, and but for magnetic metals and some other magnets set the film's thinning and inner displacements and each slab's far face, which DFT holds as they are. r²SCAN+rVV10 in our DFT code (PAW, 480 eV, dipole correction) relaxed up to 6 Å on each side of the interface, and the same atoms of each slab alone, for up to three pairs of endings. The values are those of the pair with the highest work of separation less the cost of its two cuts, which is the potential's less what the bare slabs gain in DFT. Band edges are those of the unstrained bulk crystals in HSE06, plus any spin–orbit shift from r²SCAN in VASP, lined up by the atoms' potentials in each slab's middle, and followed to the interface along any field there.", "check_against_measurements": {"summary": "The valence offsets were compared with published measurements on 103 pairs, whatever face was measured, and the conduction offsets on 40, many of them derived from measured gaps. They were 0.91 and 0.93 eV off (root mean square). Half of the valence offsets were within 0.38 eV, but 19 missed by over 1 eV, and the worst by 3.9 eV. Sorted afterwards, those with a face that is said to be made neutral by a partly filled plane, or with a warning of a field, did no better than predicting no change, and those with a gap of over 6 eV were about 1.2 eV off. The work and the dipole are unchecked. About a fifth of the library was added after this comparison: most of its magnets, ordered alloys and semimetals, every crystal of over 24 atoms, and those with Pr, Nd or a noble gas.", "properties": {"valence offset": {"bar": "missed, with a mean error in a change of 0.92 eV, against a bar of 0.35 and 1.76 for predicting no change", "least_change_taken_as_resolved": "0.95 eV"}, "conduction offset": {"bar": "missed, with a mean error in a change of 0.70 eV, against a bar of 0.35 and 1.42 for predicting no change", "least_change_taken_as_resolved": "0.95 eV"}}}, "warnings": ["Only those faces of MgNb₂O₆ that have small cells were tried, so it may have one of lower energy.", "Nothing tests how far the two crystals would react in time, or whether this interface could be grown. Other faces, endings or oxygen contents can give very different values."], "caution": "Some of these results are doubtful; see the notes after them.", "substrate": {"formula": "MoSe2", "space_group": "P6_3/mmc", "lattice_lengths_A": [3.31, 3.31, 13.126], "face": "(0001)", "cells_in_the_ending": 1, "outer_planes_before_relaxing": "Se, Mo at 1.7 Å", "on_the_relaxed_bare_face": "each element's outermost atom lies at a depth of 0.0 Å for Se and 1.7 Å for Mo", "hse06_gap_eV": 1.4, "r2scan_rvv10_gap_without_spin_orbit_coupling_eV": 1.0, "spin_orbit_coupling_included": true, "bare_ionisation_energy_eV": 5.4, "bare_electron_affinity_eV": 4.0}, "film": {"formula": "MgNb2O6", "space_group": "Pbcn", "lattice_lengths_A": [14.157, 5.684, 5.014], "face": "(100)", "cells_in_the_ending": 1, "outer_planes_before_relaxing": "Mg, O₄ at 1.2 Å, Nb₂ at 2.3 Å (the cut goes through a plane of Mg₂, and leaves it partly filled, with Mg)", "on_the_relaxed_bare_face": "each element's outermost atom lies at a depth of 0.0 Å for Mg, 0.4 Å for O and 1.7 Å for Nb", "note": "The lattice lengths are the unstrained crystal's, and the bare levels the strained film's.", "hse06_gap_eV": 5.18, "r2scan_rvv10_gap_without_spin_orbit_coupling_eV": 4.09, "spin_orbit_coupling_included": true, "bare_ionisation_energy_eV": 6.23, "bare_electron_affinity_eV": 1.05}, "fit": "2 cells of MgNb₂O₆(100) on 6 of MoSe₂(0001), with [010] along [1-100], in 56.9 Å² and 180 atoms; the film is strained by +0.9% and −1.0% in the plane and +0.2% along its normal", "values": {"valence_offset_eV": -0.94, "conduction_offset_eV": 2.84, "work_of_separation_J_per_m2": 0.46, "shortest_distance_across_A": 2.69, "interface_dipole_eV": -0.1, "alignment": "straddling (type I), with the lower conduction edge in MoSe₂ and the higher valence edge in MoSe₂"}, "standard_errors": {}, "definitions": {"valence_offset_eV": "The film's valence edge less the substrate's.", "conduction_offset_eV": "The film's conduction edge less the substrate's.", "work_of_separation_J_per_m2": "The energy to part the interface into two relaxed slabs, with the film still strained.", "shortest_distance_across_A": "The shortest distance between an atom of the substrate and one of the film.", "interface_dipole_eV": "How far joining raises the film's levels against the substrate's, from where a common vacuum level puts them."}, "search": ["the learned potential PET-MAD, with D3's dispersion, relaxed 32 placings, and has a work of separation of 0.58 J/m² for this one", "MoSe₂ ends, before relaxing and in one cell of its face, in Se, Mo at 1.7 Å", "MgNb₂O₆ ends, before relaxing and in one cell of its face, in Mg, O₄ at 1.2 Å, Nb₂ at 2.3 Å (the cut goes through a plane of Mg₂, and leaves it partly filled, with Mg)"], "other_endings": [], "bonding": "shortest distance across 2.69 Å (Mg–Se, the film's atom first); contacts within 1.17 times their covalent radii and 0.7 Å of both atoms' shortest: Mg–Se 3.5 per nm² at 2.69–2.98 Å", "structure": {"cell_A": [[0.0, 5.733, 0.0], [-9.93, 0.0, 0.0], [0.0, 0.0, 60.48]], "symbols": "Se Mo Se Se Mo Se Se Mo Se Se Mo Se Se Mo Se Se Mo Se Se Mo Se Se Mo Se Se Mo Se Se Mo Se Se Mo Se Se Mo Se Se Mo Se Se Mo Se Se Mo Se Se Mo Se Se Mo Se Se Mo Se Se Mo Se Se Mo Se Se Mo Se Se Mo Se Se Mo Se Se Mo Se Mg O O O O Nb Nb O O O O Nb Nb O O O O Mg Mg O O O O Nb Nb O O O O Nb Nb O O O O Mg Mg O O O O Nb Nb O O O O Nb Nb O O O O Mg Mg O O O O Nb Nb O O O O Nb Nb O O O O Mg Mg O O O O Nb Nb O O O O Nb Nb O O O O Mg Mg O O O O Nb Nb O O O O Nb Nb O O O O Mg", "substrate_atoms": 72, "positions_from_the_learned_potential_A": [[-4.96, 0.96, 7.33], [-6.62, 1.91, 8.98], [-4.96, 0.95, 10.63], [-6.62, 1.91, 13.92], [-4.96, 0.96, 15.58], [-6.62, 1.91, 17.24], [-4.96, 0.96, 20.48], [-6.62, 1.91, 22.14], [-4.96, 0.96, 23.8], [-6.64, 1.85, 27.09], [-5.01, 0.87, 28.75], [-6.65, 1.84, 30.4], [-6.62, 3.82, 7.33], [-8.27, 4.78, 8.98], [-6.62, 3.82, 10.63], [-8.27, 4.78, 13.92], [-6.62, 3.82, 15.58], [-8.27, 4.78, 17.24], [-6.62, 3.82, 20.48], [-8.27, 4.78, 22.14], [-6.62, 3.82, 23.8], [-8.29, 4.71, 27.09], [-6.65, 3.76, 28.75], [-8.32, 4.72, 30.38], [-1.65, 0.96, 7.33], [-3.31, 1.91, 8.98], [-1.65, 0.95, 10.63], [-3.31, 1.91, 13.92], [-1.66, 0.96, 15.58], [-3.31, 1.91, 17.24], [-1.66, 0.96, 20.48], [-3.31, 1.91, 22.14], [-1.66, 0.96, 23.8], [-3.34, 1.84, 27.11], [-1.66, 0.87, 28.74], [-3.33, 1.84, 30.35], [-3.31, 3.82, 7.33], [-4.96, 4.78, 8.98], [-3.31, 3.82, 10.63], [-4.96, 4.78, 13.92], [-3.31, 3.82, 15.58], [-4.96, 4.78, 17.24], [-3.31, 3.82, 20.48], [-4.96, 4.78, 22.14], [-3.31, 3.82, 23.8], [-4.99, 4.71, 27.09], [-3.33, 3.78, 28.75], [-4.99, 4.71, 30.42], [-8.27, 0.96, 7.33], [-9.93, 1.91, 8.98], [-8.27, 0.95, 10.63], [0.0, 1.91, 13.92], [-8.27, 0.96, 15.58], [0.0, 1.91, 17.24], [-8.27, 0.96, 20.48], [0.0, 1.91, 22.14], [-8.27, 0.96, 23.8], [-0.03, 1.85, 27.08], [-8.3, 0.89, 28.73], [-0.02, 1.86, 30.39], [-9.93, 3.82, 7.33], [-1.65, 4.78, 8.98], [-9.93, 3.82, 10.63], [-1.66, 4.78, 13.92], [0.0, 3.82, 15.58], [-1.66, 4.78, 17.24], [0.0, 3.82, 20.48], [-1.66, 4.78, 22.14], [0.0, 3.82, 23.8], [-1.69, 4.71, 27.08], [-0.03, 3.76, 28.73], [-1.67, 4.71, 30.41], [-1.02, 1.8, 53.15], [-0.29, 3.44, 52.73], [-7.78, 2.04, 52.7], [-7.44, 5.13, 52.32], [-0.03, 0.42, 52.38], [-0.94, 4.54, 51.48], [-8.36, 0.93, 51.41], [-9.23, 4.91, 50.24], [-1.77, 0.65, 50.23], [-1.81, 3.46, 50.09], [-9.26, 2.08, 50.09], [-8.38, 3.83, 48.87], [-0.93, 1.73, 48.85], [-0.06, 3.38, 47.94], [-7.51, 2.17, 47.94], [-7.6, 4.99, 47.72], [-0.15, 0.56, 47.72], [-0.94, 4.69, 46.6], [-8.38, 0.86, 46.6], [-1.72, 0.56, 45.48], [-9.17, 4.99, 45.48], [-9.26, 2.18, 45.25], [-1.81, 3.37, 45.25], [-0.93, 1.71, 44.34], [-8.39, 3.84, 44.34], [-7.54, 2.07, 43.13], [-0.09, 3.48, 43.13], [-0.09, 0.61, 42.97], [-7.54, 4.94, 42.97], [-8.38, 0.97, 41.77], [-0.94, 4.58, 41.77], [-1.81, 0.51, 40.85], [-9.26, 5.04, 40.85], [-9.17, 2.13, 40.63], [-1.72, 3.42, 40.63], [-8.39, 3.72, 39.51], [-0.94, 1.83, 39.51], [-0.15, 3.43, 38.39], [-7.6, 2.12, 38.39], [-7.51, 5.04, 38.16], [-0.06, 0.51, 38.16], [-0.94, 4.58, 37.23], [-8.38, 0.96, 37.25], [-9.26, 4.97, 36.02], [-1.81, 0.61, 36.02], [-1.78, 3.51, 35.87], [-9.23, 2.06, 35.9], [-8.39, 3.89, 34.63], [-0.89, 1.74, 34.68], [-0.01, 3.3, 33.77], [-7.51, 2.24, 33.74], [-7.7, 5.01, 33.43], [-0.26, 0.63, 33.42], [-8.42, 0.89, 32.75], [-5.98, 1.8, 53.15], [-5.26, 3.44, 52.73], [-2.82, 2.04, 52.7], [-2.48, 5.13, 52.32], [-5.0, 0.42, 52.38], [-5.9, 4.54, 51.48], [-3.4, 0.93, 51.41], [-4.26, 4.91, 50.24], [-6.74, 0.65, 50.23], [-6.77, 3.46, 50.09], [-4.29, 2.08, 50.09], [-3.41, 3.83, 48.87], [-5.89, 1.73, 48.85], [-5.03, 3.38, 47.94], [-2.55, 2.17, 47.94], [-2.63, 4.99, 47.72], [-5.11, 0.56, 47.72], [-5.9, 4.69, 46.6], [-3.42, 0.86, 46.6], [-6.69, 0.56, 45.48], [-4.21, 4.99, 45.48], [-4.29, 2.18, 45.25], [-6.78, 3.37, 45.25], [-5.9, 1.71, 44.34], [-3.42, 3.84, 44.34], [-2.57, 2.07, 43.13], [-5.06, 3.48, 43.13], [-5.06, 0.61, 42.97], [-2.57, 4.94, 42.97], [-3.42, 0.97, 41.77], [-5.9, 4.58, 41.77], [-6.78, 0.51, 40.85], [-4.29, 5.04, 40.85], [-4.21, 2.13, 40.63], [-6.69, 3.42, 40.63], [-3.42, 3.72, 39.51], [-5.9, 1.83, 39.51], [-5.12, 3.43, 38.39], [-2.63, 2.12, 38.39], [-2.55, 5.04, 38.16], [-5.03, 0.51, 38.16], [-5.9, 4.58, 37.23], [-3.41, 0.96, 37.24], [-4.29, 4.95, 36.01], [-6.77, 0.61, 36.03], [-6.74, 3.51, 35.86], [-4.27, 2.04, 35.89], [-3.42, 3.87, 34.62], [-5.9, 1.75, 34.68], [-4.96, 3.27, 33.76], [-2.5, 2.25, 33.75], [-2.79, 4.99, 33.39], [-5.29, 0.63, 33.42], [-3.51, 0.91, 32.87]], "relaxed_positions_A": [[-4.96, 0.96, 7.33], [-6.62, 1.91, 8.98], [-4.96, 0.95, 10.63], [-6.62, 1.91, 13.92], [-4.96, 0.96, 15.58], [-6.62, 1.91, 17.24], [-4.96, 0.96, 20.48], [-6.62, 1.91, 22.14], [-4.96, 0.96, 23.8], [-6.62, 1.81, 27.06], [-4.99, 0.84, 28.72], [-6.62, 1.81, 30.38], [-6.62, 3.82, 7.33], [-8.27, 4.78, 8.98], [-6.62, 3.82, 10.63], [-8.27, 4.78, 13.92], [-6.62, 3.82, 15.58], [-8.27, 4.78, 17.24], [-6.62, 3.82, 20.48], [-8.27, 4.78, 22.14], [-6.62, 3.82, 23.8], [-8.27, 4.68, 27.05], [-6.62, 3.72, 28.72], [-8.29, 4.66, 30.36], [-1.65, 0.96, 7.33], [-3.31, 1.91, 8.98], [-1.65, 0.95, 10.63], [-3.31, 1.91, 13.92], [-1.66, 0.96, 15.58], [-3.31, 1.91, 17.24], [-1.66, 0.96, 20.48], [-3.31, 1.91, 22.14], [-1.66, 0.96, 23.8], [-3.31, 1.81, 27.08], [-1.64, 0.83, 28.72], [-3.31, 1.81, 30.34], [-3.31, 3.82, 7.33], [-4.96, 4.78, 8.98], [-3.31, 3.82, 10.63], [-4.96, 4.78, 13.92], [-3.31, 3.82, 15.58], [-4.96, 4.78, 17.24], [-3.31, 3.82, 20.48], [-4.96, 4.78, 22.14], [-3.31, 3.82, 23.8], [-4.97, 4.68, 27.06], [-3.31, 3.75, 28.73], [-4.98, 4.67, 30.41], [-8.27, 0.96, 7.33], [-9.93, 1.91, 8.98], [-8.27, 0.95, 10.63], [0.0, 1.91, 13.92], [-8.27, 0.96, 15.58], [0.0, 1.91, 17.24], [-8.27, 0.96, 20.48], [0.0, 1.91, 22.14], [-8.27, 0.96, 23.8], [-0.0, 1.81, 27.05], [-8.27, 0.86, 28.71], [0.0, 1.83, 30.36], [-9.93, 3.82, 7.33], [-1.65, 4.78, 8.98], [-9.93, 3.82, 10.63], [-1.66, 4.78, 13.92], [0.0, 3.82, 15.58], [-1.66, 4.78, 17.24], [0.0, 3.82, 20.48], [-1.66, 4.78, 22.14], [0.0, 3.82, 23.8], [-1.67, 4.68, 27.05], [-0.01, 3.73, 28.7], [-1.64, 4.67, 30.4], [-1.03, 1.87, 53.09], [-0.3, 3.51, 52.68], [-7.79, 2.11, 52.64], [-7.45, 5.2, 52.27], [-0.04, 0.49, 52.32], [-0.95, 4.61, 51.42], [-8.37, 1.0, 51.35], [-9.23, 4.98, 50.18], [-1.78, 0.72, 50.17], [-1.82, 3.53, 50.03], [-9.26, 2.15, 50.03], [-8.38, 3.91, 48.81], [-0.93, 1.8, 48.79], [-0.07, 3.45, 47.89], [-7.52, 2.24, 47.89], [-7.6, 5.06, 47.66], [-0.16, 0.63, 47.66], [-0.94, 4.76, 46.54], [-8.39, 0.93, 46.54], [-1.73, 0.63, 45.42], [-9.18, 5.07, 45.42], [-9.27, 2.25, 45.2], [-1.82, 3.44, 45.19], [-0.94, 1.78, 44.28], [-8.39, 3.91, 44.28], [-7.55, 2.14, 43.08], [-0.1, 3.55, 43.08], [-0.1, 0.68, 42.91], [-7.55, 5.01, 42.91], [-8.39, 1.04, 41.71], [-0.94, 4.65, 41.71], [-1.82, 0.58, 40.79], [-9.27, 5.11, 40.79], [-9.18, 2.2, 40.57], [-1.73, 3.49, 40.57], [-8.39, 3.79, 39.45], [-0.94, 1.9, 39.45], [-0.16, 3.5, 38.33], [-7.61, 2.19, 38.33], [-7.52, 5.11, 38.1], [-0.07, 0.58, 38.1], [-0.94, 4.65, 37.18], [-8.38, 1.02, 37.21], [-9.26, 5.03, 35.96], [-1.82, 0.68, 35.96], [-1.79, 3.57, 35.81], [-9.23, 2.13, 35.84], [-8.39, 3.96, 34.57], [-0.9, 1.81, 34.66], [0.01, 3.37, 33.7], [-7.49, 2.34, 33.67], [-7.7, 5.09, 33.37], [-0.3, 0.67, 33.4], [-8.46, 0.97, 32.81], [-5.99, 1.87, 53.09], [-5.26, 3.51, 52.68], [-2.82, 2.11, 52.64], [-2.49, 5.2, 52.27], [-5.0, 0.49, 52.32], [-5.91, 4.61, 51.42], [-3.41, 1.0, 51.35], [-4.27, 4.98, 50.18], [-6.74, 0.72, 50.17], [-6.78, 3.53, 50.03], [-4.3, 2.15, 50.03], [-3.42, 3.91, 48.81], [-5.9, 1.8, 48.79], [-5.04, 3.45, 47.89], [-2.55, 2.24, 47.89], [-2.64, 5.06, 47.66], [-5.12, 0.63, 47.66], [-5.91, 4.76, 46.54], [-3.43, 0.93, 46.54], [-6.69, 0.63, 45.42], [-4.21, 5.07, 45.42], [-4.3, 2.25, 45.2], [-6.78, 3.44, 45.19], [-5.91, 1.78, 44.28], [-3.43, 3.91, 44.28], [-2.58, 2.14, 43.08], [-5.06, 3.55, 43.08], [-5.06, 0.68, 42.91], [-2.58, 5.01, 42.91], [-3.43, 1.04, 41.71], [-5.91, 4.65, 41.71], [-6.79, 0.58, 40.79], [-4.3, 5.11, 40.79], [-4.22, 2.2, 40.57], [-6.7, 3.49, 40.57], [-3.43, 3.79, 39.45], [-5.91, 1.9, 39.45], [-5.13, 3.5, 38.33], [-2.64, 2.19, 38.33], [-2.55, 5.11, 38.1], [-5.04, 0.58, 38.1], [-5.9, 4.65, 37.18], [-3.42, 1.03, 37.2], [-4.3, 5.02, 35.96], [-6.79, 0.67, 35.97], [-6.75, 3.57, 35.8], [-4.27, 2.11, 35.82], [-3.43, 3.95, 34.56], [-5.9, 1.82, 34.65], [-4.96, 3.35, 33.7], [-2.49, 2.34, 33.69], [-2.77, 5.06, 33.32], [-5.3, 0.7, 33.37], [-3.51, 0.99, 32.89]], "largest_force_eV_per_A": 0.047}, "notes_on_the_results": {"warnings": ["MgNb₂O₆'s bare levels, and so the dipole, are those of its partly filled plane, and may be far from a real surface's. So may the line-up, where the crystals hardly bond."]}, "run_times": ["structure search with the learned potential PET-MAD and D3 (180 atoms): 362 s on 16 vCPUs (AMD EPYC).", "r²SCAN+rVV10 potentials and edges of a bulk crystal in our DFT code, 2 runs (6 to 36 atoms): 5 to 7 s each on 16 vCPUs (AMD EPYC).", "HSE06 band edges of a bulk crystal in our DFT code (6 atoms): 9 s on 16 vCPUs (AMD EPYC).", "HSE06 band edges of a bulk crystal in our DFT code (36 atoms): 15 s on 60 vCPUs (AMD EPYC).", "r²SCAN+rVV10 relaxation of a slab in our DFT code, 3 runs (72 to 180 atoms): 102 to 1,027 s each on 16 vCPUs (AMD EPYC).", "r²SCAN+rVV10 single point of a slab in our DFT code, 3 runs (72 to 180 atoms): 51 to 213 s each on 16 vCPUs (AMD EPYC)."]}